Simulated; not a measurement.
{"formula": "RbIF8", "space_group": "P4/nmm", "property": "Bader charges", "method": {"name": "r²SCAN, with Bader's analysis of the density", "program": "our DFT code", "known_error": "In our tests on over 100 crystals, our DFT code's and VASP's mean charges of an element differed by 0.01 e in the median, and by about 0.3 e at most, in perchlorates, where our DFT code's match a calculation with all the electrons."}, "notes": ["A Bader charge is not an oxidation state: in a salt it's usually smaller, and in an alloy it also counts how the atoms share the space.", "Our own script averages the atoms' charges, and gives any maximum of the density on a bond between two like atoms of a non-metal or metalloid to those atoms.", "The values leave out spin–orbit coupling.", "The remaining notes are on the crystal's structure and ground state.", "The gap of a halide in r²SCAN is typically 25 to 35% too narrow, by our tests."], "values": {"mean_charges_e": {"Rb": 0.95, "I": 4.02, "F": -0.62}, "mean_basin_volumes_Å3": {"Rb": 25.3, "I": 7.5, "F": 13.8}}, "structure": {"origin_choice": 2, "cell": {"a": 7.538, "c": 5.058}, "sites": [["Rb", "2a", 0.75, 0.25, 0], ["I", "2c", 0.25, 0.25, 0.3869], ["F", "8i", 0.25, 0.0356, 0.5878], ["F", "8j", 0.099, 0.099, 0.1788]], "relaxed_in": "r²SCAN", "starting_structure": "a guess, made by putting other elements into another crystal's structure, and relaxing or resizing it with learned potentials"}, "ground_state": {"method": "r²SCAN", "program": "our DFT code", "energy_above_hull_meV_per_atom": 0, "magnetic_order": "none"}, "run_times": {"this_property": ["Our DFT code, r²SCAN single point with Bader charges (20 atoms, 128 k-points): 42 s on 4 vCPUs (Intel Xeon)."]}}